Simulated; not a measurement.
{"subject": "Diffusion of Ni along the Σ3 (111)[1-10] symmetric tilt boundary of Al (fcc)", "series": ["Solutes and the host's own atoms diffusing along the Σ3 (111)[1-10] symmetric tilt boundary of Al (fcc), in which the moving element changes", "Diffusion of Ni along grain boundaries of Al (fcc), in which the boundary changes", "Diffusion of Ni along the Σ3 (111)[1-10] symmetric tilt boundary of metals, in which the host changes"], "method": "Plane-wave PAW r²SCAN, at a cutoff of 480 eV, with no spin–orbit coupling, zero-point energy, tunnelling or entropy. The periodic cell has 144 sites and one defect, 9.8 Å from its images. Its size is fixed, as are the atoms at its second boundary, 13.9 Å away. The perfect crystal's cell has 108 sites, and meshes that are about as dense. A learned potential proposed the defect's forms and the hops between them, some of several atoms at once, within about 4.5 Å of the boundary. An optimiser of ours then relaxed on r²SCAN's forces the forms that might be lowest, and the forms and saddles of the lowest routes, aiming at 0.03 eV/Å, on 6 k-points and with a Gaussian smearing of 0.25 eV. It passed by those of the host's hops that the potential, corrected by the case's DFT results, put about 0.3 eV or more under their route's top. Each relaxed hop was traced from end to end, in steps that move no atom by more than about 1 Å, so a short one may have no points but its ends and its top. No frequencies were calculated. Each energy is a single point on 24 k-points, with a search for lower electronic states, extrapolated from a smearing of 0.15 eV. There the program solves a few k-points and interpolates to the rest, and the search's trials take a coarser mesh. The other methods are such single points on r²SCAN's deciding structures, on 24 k-points, scaled to their own volume of Al: PBEsol (360 eV, lengths × 1.0048) and RPBE (360 eV, lengths × 1.0177). Lengths, charges and moments are r²SCAN's. A route is a chain of hops that carries Ni on without end, at least partly along the named direction, and its migration barrier is its highest point over that defect's lowest form. A guest and its vacancy or extra atom travel together, within about half the cell's width, so routes on which they part are left out. Each activation energy counts from the lowest state in its own cell, so where the boundary binds the mover it can have a higher one than the crystal and still carry more. An activation energy adds the cost of forming that defect from the lowest state of Ni in the same cell, with the host's atoms taken from or given to the perfect crystal.", "known_errors": "In random cases without a gap, a second search, twice as hard and on another potential, changed the easiest direction's value by 0.03 eV on average (2% of the mean value), and by over 0.1 eV in 4 of 32, and the other direction's by 0.02 eV on average (1% of the mean value), and by over 0.1 eV in 3 of 32. In tests, mostly of metals' grain boundaries, a new search in a cell of about twice the area changed the easiest direction's value by 0.15 eV on average (8% of the mean value), and by over 0.1 eV in 7 of 12, and the other direction's by 0.13 eV on average (6% of the mean value), and by over 0.1 eV in 3 of 11. One ordered boundary or interface at 0 K isn't a real one, which is more disordered and has many routes.", "lab_check": "This sort missed its lab check, of activation energies in metals. Differences between guests in one metal were off by 0.41 eV, or 148% of their measured size. Differences between metals' self-diffusion were off by 0.50 eV, or 54% of their measured size. Most guests' measurements are of the triple product, which includes segregation, and were compared with the route's top over the guest in the perfect crystal. The median of three of our higher-energy boundaries stood for a polycrystal. Each was taken in its easiest direction, though a real polycrystal needs the harder ones too.", "clean_boundary": {"method": "r²SCAN", "crystal": "fcc", "sigma": 3, "disorientation_deg": 60.0, "energy_J_m2": 0.067, "excess_volume_A": 0.03, "work_of_separation_J_m2": 1.82, "roomiest_hole_radius_A": 2.0, "roomiest_hole_radius_in_the_bulk_A": 2.0, "repeat_in_coincidence_cells": 1, "found_by": "A search of 4,520 trials on interatomic potentials, ranked by the learned PET-MAD, varied the grains' slide, the boundary's number of atoms and its repeat, at the crystal's composition. r²SCAN relaxed the lowest candidates, and this is the lowest of those that ended soundly, or the simplest that ties with it."}, "in_the_perfect_crystal": [{"defect": "Ni on a site", "searched": {"PET-MAD": {"starts": 5, "forms": 1}, "r²SCAN": {"forms": 1}}, "forms": [{"form": "A", "Ni": {"neighbours_A": {"Al": [2.74, 2.75, 2.75, 2.75, 2.75, 2.75, 2.75, 2.75, 2.76, 2.76, 2.76, 2.76]}, "next_atom_beyond_those_A": 4.0, "Voronoi_volume_A3": 14.7, "from_the_nearest_Al_site_A": 0.01, "moment_muB": -0.0}, "over_the_lowest_form_eV": {"r²SCAN": 0.0}}], "lowest_form_over_the_lowest_state_of_Ni_here_eV": {"r²SCAN": 0.0, "PBEsol": 0.0, "RPBE": 0.0}}, {"defect": "Ni in place of Al, with one Al vacancy", "searched": {"PET-MAD": {"starts": 20, "forms": 4, "paths": 6}, "r²SCAN": {"forms": 4, "paths": 1}}, "forms": [{"form": "A", "Ni": {"neighbours_A": {"Al": [2.61, 2.66, 2.66, 2.67, 2.68, 2.74, 2.75, 2.75, 2.75, 2.76, 2.78]}, "next_atom_beyond_those_A": 3.9, "Voronoi_volume_A3": 14.9, "from_the_nearest_Al_site_A": 0.16, "moment_muB": -0.0}, "emptiest_Al_site_before_it_was_emptied": {"neighbours_A": {"Al": [2.82, 2.82, 2.82, 2.82, 2.82, 2.82, 2.82, 2.82, 2.82, 2.82, 2.82, 2.82]}, "next_atom_beyond_those_A": 3.99, "Voronoi_volume_A3": 15.9}, "nearest_atom_to_that_site_now_A": 2.67, "Ni_to_that_A": 2.98, "over_the_lowest_form_eV": {"r²SCAN": 0.0}}, {"form": "B", "Ni": {"neighbours_A": {"Al": [2.72, 2.72, 2.73, 2.73, 2.73, 2.75, 2.76, 2.77, 2.77, 2.78, 2.78, 2.81]}, "next_atom_beyond_those_A": 3.97, "Voronoi_volume_A3": 14.8, "from_the_nearest_Al_site_A": 0.05, "moment_muB": 0.0}, "emptiest_Al_site_before_it_was_emptied": {"neighbours_A": {"Al": [2.82, 2.82, 2.82, 2.82, 2.82, 2.82, 2.82, 2.82, 2.82, 2.82, 2.82, 2.82]}, "next_atom_beyond_those_A": 3.99, "Voronoi_volume_A3": 15.9}, "nearest_atom_to_that_site_now_A": 2.78, "Ni_to_that_A": 5.6, "over_the_lowest_form_eV": {"r²SCAN": 0.02}}], "lowest_form_over_the_lowest_state_of_Ni_here_eV": {"r²SCAN": 0.74, "PBEsol": 0.74, "RPBE": 0.63}, "main_hops": [{"hop": 1, "between_forms": ["A", "A"], "atoms_that_move_A": [["Ni", 3.14]], "Ni_at_the_top": {"neighbours_A": {"Al": [2.32, 2.32, 2.5, 2.5, 2.56, 2.56]}, "next_atom_beyond_those_A": 3.52, "Voronoi_volume_A3": 17.4, "moment_muB": 0.0}, "top_over_its_two_ends_eV": {"r²SCAN": [1.01, 1.01]}, "top_over_the_lowest_form_eV": {"r²SCAN": 1.01}}], "lowest_route_in_any_direction": {"hops_in_a_repeat": 4, "repeat_A": 2.83, "highest_hop": 1, "migration_barrier_eV": {"r²SCAN": 1.01, "PBEsol": 0.89, "RPBE": 0.81}}}, {"defect": "Ni as an interstitial, or on a site beside an interstitial Al atom", "searched": {"PET-MAD": {"starts": 39, "forms": 8, "paths": 23}, "r²SCAN": {"forms": 1, "paths": 1}}, "forms": [{"form": "A", "Ni": {"neighbours_A": {"Al": [2.25, 2.25, 2.25, 2.25, 2.26, 2.26]}, "next_atom_beyond_those_A": 3.46, "Voronoi_volume_A3": 11.4, "from_the_nearest_Al_site_A": 1.98, "moment_muB": 0.0}, "over_the_lowest_form_eV": {"r²SCAN": 0.0}}], "lowest_form_over_the_lowest_state_of_Ni_here_eV": {"r²SCAN": 1.17, "PBEsol": 0.83, "RPBE": 0.89}, "main_hops": [{"hop": 1, "between_forms": ["A", "A"], "atoms_that_move_A": [["Ni", 2.81]], "Ni_at_the_top": {"neighbours_A": {"Al": [2.14, 2.14, 2.43, 2.43, 2.43, 2.43]}, "next_atom_beyond_those_A": 3.04, "Voronoi_volume_A3": 12.0, "moment_muB": 0.0}, "top_over_its_two_ends_eV": {"r²SCAN": [1.09, 1.09]}, "top_over_the_lowest_form_eV": {"r²SCAN": 1.09}}], "lowest_route_in_any_direction": {"hops_in_a_repeat": 1, "repeat_A": 2.83, "highest_hop": 1, "migration_barrier_eV": {"r²SCAN": 1.09, "PBEsol": 1.0, "RPBE": 0.93}}}], "at_the_boundary": [{"defect": "Ni on a site", "searched": {"PET-MAD": {"starts": 10, "forms": 2}, "r²SCAN": {"forms": 2}}, "forms": [{"form": "A", "Ni": {"height_A": 0.01, "neighbours_A": {"Al": [2.73, 2.74, 2.74, 2.75, 2.75, 2.76, 2.76, 2.76, 2.76, 2.77, 2.77, 2.77]}, "next_atom_beyond_those_A": 4.0, "Voronoi_volume_A3": 14.7, "from_the_nearest_Al_site_A": 0.02, "moment_muB": 0.0}, "over_the_lowest_form_eV": {"r²SCAN": 0.0}}, {"form": "B", "Ni": {"height_A": 2.42, "neighbours_A": {"Al": [2.67, 2.67, 2.67, 2.75, 2.75, 2.75, 2.75, 2.76, 2.76, 2.84, 2.85, 2.85]}, "next_atom_beyond_those_A": 3.95, "Voronoi_volume_A3": 14.7, "from_the_nearest_Al_site_A": 0.09, "moment_muB": 0.0}, "over_the_lowest_form_eV": {"r²SCAN": 0.08}}], "lowest_form_over_the_lowest_state_of_Ni_here_eV": {"r²SCAN": 0.0, "PBEsol": 0.0, "RPBE": 0.0}}, {"defect": "Ni in place of Al, with one Al vacancy", "searched": {"PET-MAD": {"starts": 46, "forms": 14, "paths": 29}, "r²SCAN": {"forms": 9, "paths": 3, "further_tops_looked_at": 2}}, "forms": [{"form": "A", "Ni": {"height_A": 0.13, "neighbours_A": {"Al": [2.64, 2.64, 2.66, 2.67, 2.67, 2.73, 2.74, 2.77, 2.77, 2.78, 2.78]}, "next_atom_beyond_those_A": 3.88, "Voronoi_volume_A3": 14.9, "from_the_nearest_Al_site_A": 0.17, "moment_muB": 0.0}, "emptiest_Al_site_before_it_was_emptied": {"height_A": 2.33, "neighbours_A": {"Al": [2.82, 2.82, 2.82, 2.82, 2.82, 2.82, 2.82, 2.82, 2.82, 2.84, 2.84, 2.84]}, "next_atom_beyond_those_A": 3.99, "Voronoi_volume_A3": 16.0}, "nearest_atom_to_that_site_now_A": 2.66, "Ni_to_that_A": 3.01, "over_the_lowest_form_eV": {"r²SCAN": 0.0}}, {"form": "B", "Ni": {"height_A": 0.06, "neighbours_A": {"Al": [2.67, 2.68, 2.68, 2.68, 2.76, 2.76, 2.76, 2.76, 2.77, 2.83, 2.84, 2.84]}, "next_atom_beyond_those_A": 3.97, "Voronoi_volume_A3": 14.7, "from_the_nearest_Al_site_A": 0.11, "moment_muB": 0.0}, "emptiest_Al_site_before_it_was_emptied": {"height_A": 2.33, "neighbours_A": {"Al": [2.82, 2.82, 2.82, 2.82, 2.82, 2.82, 2.82, 2.82, 2.82, 2.84, 2.84, 2.84]}, "next_atom_beyond_those_A": 3.99, "Voronoi_volume_A3": 16.0}, "nearest_atom_to_that_site_now_A": 2.73, "Ni_to_that_A": 3.89, "over_the_lowest_form_eV": {"r²SCAN": 0.04}}, {"form": "C", "Ni": {"height_A": 0.0, "neighbours_A": {"Al": [2.7, 2.7, 2.71, 2.71, 2.75, 2.76, 2.76, 2.77, 2.77, 2.79, 2.8, 2.84]}, "next_atom_beyond_those_A": 3.98, "Voronoi_volume_A3": 14.7, "from_the_nearest_Al_site_A": 0.06, "moment_muB": 0.0}, "emptiest_Al_site_before_it_was_emptied": {"height_A": 2.33, "neighbours_A": {"Al": [2.82, 2.82, 2.82, 2.82, 2.82, 2.82, 2.82, 2.82, 2.82, 2.84, 2.84, 2.84]}, "next_atom_beyond_those_A": 3.99, "Voronoi_volume_A3": 16.0}, "nearest_atom_to_that_site_now_A": 2.75, "Ni_to_that_A": 4.94, "over_the_lowest_form_eV": {"r²SCAN": 0.07}}, {"form": "D", "Ni": {"height_A": 2.38, "neighbours_A": {"Al": [2.61, 2.62, 2.66, 2.68, 2.7, 2.71, 2.72, 2.74, 2.78, 2.8, 2.85]}, "next_atom_beyond_those_A": 3.85, "Voronoi_volume_A3": 14.9, "from_the_nearest_Al_site_A": 0.19, "moment_muB": 0.0}, "emptiest_Al_site_before_it_was_emptied": {"height_A": 2.33, "neighbours_A": {"Al": [2.82, 2.82, 2.82, 2.82, 2.82, 2.82, 2.82, 2.82, 2.82, 2.84, 2.84, 2.84]}, "next_atom_beyond_those_A": 3.99, "Voronoi_volume_A3": 16.0}, "nearest_atom_to_that_site_now_A": 2.66, "Ni_to_that_A": 3.0, "over_the_lowest_form_eV": {"r²SCAN": 0.11}}], "lowest_form_over_the_lowest_state_of_Ni_here_eV": {"r²SCAN": 0.67, "PBEsol": 0.66, "RPBE": 0.55}, "main_hops": [{"hop": 1, "between_forms": ["one that isn't listed", "D"], "atoms_that_move_A": [["Al", 2.82]], "Al_at_the_top": {"height_A": 2.33, "neighbours_A": {"Al": [2.59, 2.59, 2.59, 2.6, 2.95, 2.96, 3.02, 3.04]}, "next_atom_beyond_those_A": 3.55, "Voronoi_volume_A3": 19.5, "moment_muB": 0.0}, "top_over_the_lowest_form_eV": {"r²SCAN": 0.86}}, {"hop": 2, "between_forms": ["D", "D"], "atoms_that_move_A": [["Ni", 3.18]], "Ni_at_the_top": {"height_A": 1.87, "neighbours_A": {"Al": [2.33, 2.34, 2.49, 2.49, 2.56, 2.57]}, "next_atom_beyond_those_A": 3.53, "Voronoi_volume_A3": 17.5, "moment_muB": 0.0}, "top_over_its_two_ends_eV": {"r²SCAN": [0.83, 0.83]}, "top_over_the_lowest_form_eV": {"r²SCAN": 0.94}}], "lowest_route_along_[1-10]": {"hops_in_a_repeat": 5, "repeat_A": {"[1-10]": 1.41, "[11-2]": 2.45}, "highest_hop": 2, "migration_barrier_eV": {"r²SCAN": 0.94, "PBEsol": 0.81, "RPBE": 0.73}}, "lowest_route_along_[11-2]": {"hops_in_a_repeat": 5, "repeat_A": {"[1-10]": 1.41, "[11-2]": 2.45}, "highest_hop": 2, "migration_barrier_eV": {"r²SCAN": 0.94, "PBEsol": 0.81, "RPBE": 0.73}}}, {"defect": "Ni as an interstitial, or on a site beside an interstitial Al atom", "searched": {"PET-MAD": {"starts": 98, "forms": 11, "paths": 772}, "r²SCAN": {"forms": 5, "paths": 1}}, "forms": [{"form": "A", "Ni": {"height_A": 1.22, "neighbours_A": {"Al": [2.2, 2.22, 2.28, 2.29, 2.38, 2.43, 2.77, 2.79]}, "next_atom_beyond_those_A": 3.52, "Voronoi_volume_A3": 11.5, "from_the_nearest_Al_site_A": 1.62, "moment_muB": 0.0}, "over_the_lowest_form_eV": {"r²SCAN": 0.0}}, {"form": "B", "Ni": {"height_A": 1.51, "neighbours_A": {"Al": [2.2, 2.2, 2.28, 2.29, 2.37, 2.37]}, "next_atom_beyond_those_A": 2.85, "Voronoi_volume_A3": 11.5, "from_the_nearest_Al_site_A": 1.72, "moment_muB": 0.0}, "over_the_lowest_form_eV": {"r²SCAN": 0.01}}], "lowest_form_over_the_lowest_state_of_Ni_here_eV": {"r²SCAN": 1.1, "PBEsol": 0.77, "RPBE": 0.8}, "main_hops": [{"hop": 1, "between_forms": ["A", "A"], "atoms_that_move_A": [["Ni", 1.78]], "Ni_at_the_top": {"height_A": 0.7, "neighbours_A": {"Al": [2.16, 2.24, 2.33, 2.34, 2.56, 2.56, 2.85, 2.85, 2.85]}, "next_atom_beyond_those_A": 3.39, "Voronoi_volume_A3": 12.2, "moment_muB": 0.0}, "top_over_its_two_ends_eV": {"r²SCAN": [0.71, 0.71]}, "top_over_the_lowest_form_eV": {"r²SCAN": 0.71}}], "lowest_route_along_[1-10]": {"hops_in_a_repeat": 3, "repeat_A": {"[1-10]": 2.82, "[11-2]": 0.0}, "highest_hop": 1, "migration_barrier_eV": {"r²SCAN": 0.71, "PBEsol": 0.62, "RPBE": 0.57}}, "lowest_route_along_[11-2]": {"hops_in_a_repeat": 3, "repeat_A": {"[1-10]": 1.41, "[11-2]": 2.45}, "highest_hop": 1, "migration_barrier_eV": {"r²SCAN": 0.71, "PBEsol": 0.62, "RPBE": 0.57}}}], "result": {"in the perfect crystal": {"carried_in_r²SCAN_by": "Ni in place of Al, with one Al vacancy", "activation_energy_eV": {"r²SCAN": 1.75, "PBEsol": 1.63, "RPBE": 1.44}}, "along [1-10]": {"carried_in_r²SCAN_by": "Ni in place of Al, with one Al vacancy", "activation_energy_eV": {"r²SCAN": 1.61, "PBEsol": 1.39, "RPBE": 1.28}}, "along [11-2]": {"carried_in_r²SCAN_by": "Ni in place of Al, with one Al vacancy", "activation_energy_eV": {"r²SCAN": 1.61, "PBEsol": 1.39, "RPBE": 1.28}}, "segregation_energy_eV_negative_if_bound": {"r²SCAN": 0.01, "PBEsol": 0.0, "RPBE": 0.0}, "easiest_top_over_the_lowest_state_in_the_perfect_crystal_eV": {"r²SCAN": 1.62, "PBEsol": 1.39, "RPBE": 1.29}, "easiest_direction_less_the_perfect_crystal_eV": {"r²SCAN": -0.14, "PBEsol": -0.24, "RPBE": -0.16}, "agreement": "The methods agree on the sign. In r²SCAN, PBEsol and RPBE the activation energy is lower along the boundary. They span 0.10 eV, or 42% of the largest.", "with_the_segregation_energy_counted": {"about": "That difference plus the segregation energy is the change in the activation energy of the flux of Ni, while it's dilute and in equilibrium with the perfect crystal. A strongly bound one soon fills its sites, and then gains less.", "easiest_direction_less_the_perfect_crystal_eV": {"r²SCAN": -0.13, "PBEsol": -0.24, "RPBE": -0.15}, "agreement": "The methods agree on the sign. In r²SCAN, PBEsol and RPBE that flux has a lower activation energy along the boundary. They span 0.11 eV, or 46% of the largest."}, "log10_rates": {"about": "The common logarithm of (kT/h) exp(−E/kT), per second, with that activation energy as E. The prefactor is assumed, and entropies and correlation are left out, so it may be off by a few powers of ten.", "at_100_C": {"easiest direction": {"r²SCAN": -8.9, "PBEsol": -5.9, "RPBE": -4.4, "spread": 4.5}, "perfect crystal": {"r²SCAN": -10.7, "PBEsol": -9.1, "RPBE": -6.6, "spread": 4.1}}, "at_400_C": {"easiest direction": {"r²SCAN": 1.1, "PBEsol": 2.7, "RPBE": 3.6, "spread": 2.5}, "perfect crystal": {"r²SCAN": 0.0, "PBEsol": 0.9, "RPBE": 2.4, "spread": 2.4}}}}, "structures": {"of": "Ni in place of Al, with one Al vacancy, at the boundary, relaxed in r²SCAN", "cell_A": [[8.4739, 4.8924, 0.0], [-8.4739, 4.8924, 0.0], [0.0, 0.0, 27.7267]], "boundary_at_z_A": 13.86, "symbols": "Al Al Al Al Al Al Al Al Al Al Al Al Al Al Al Al Al Al Al Al Al Al Al Al Al Al Al Al Al Al Al Al Al Al Al Al Al Al Al Al Al Al Al Al Al Al Al Al Al Al Al Al Al Al Al Al Al Al Al Al Al Al Al Al Al Al Al Al Al Al Al Al Al Al Al Al Al Al Al Al Al Al Al Al Al Al Al Al Al Al Al Al Al Al Al Al Al Al Al Al Al Al Al Al Al Al Al Al Al Al Al Al Al Al Al Al Al Al Al Al Al Al Al Al Al Al Al Al Al Al Al Al Al Al Al Al Al Al Al Al Al Al Ni", "lowest_form_A": [[-4.94, 6.12, 0.0], [-3.53, 3.67, 0.0], [-2.12, 6.12, 0.0], [-0.71, 8.56, 0.0], [-0.71, 3.67, 0.0], [0.71, 6.12, 0.0], [2.12, 8.56, 0.0], [0.71, 1.22, 0.0], [2.12, 3.67, 0.0], [3.53, 6.12, 0.0], [4.94, 3.67, 0.0], [6.36, 6.12, 0.0], [-3.52, 5.31, 2.33], [-3.51, 6.94, 4.64], [-4.92, 6.13, 6.97], [-3.51, 5.34, 9.32], [-3.6, 6.89, 16.07], [-3.55, 5.3, 18.43], [-4.96, 6.1, 20.76], [-3.54, 6.92, 23.09], [-3.54, 5.3, 25.4], [-2.11, 2.86, 2.33], [-2.1, 4.49, 4.64], [-3.51, 3.69, 6.97], [-2.09, 2.86, 9.26], [-2.07, 4.49, 11.55], [-3.56, 3.72, 13.88], [-2.12, 4.47, 16.15], [-2.14, 2.84, 18.46], [-3.55, 3.66, 20.77], [-2.13, 4.48, 23.09], [-2.13, 2.85, 25.4], [-0.7, 5.31, 2.33], [-0.69, 6.94, 4.64], [-2.1, 6.13, 6.96], [-0.68, 5.31, 9.26], [-0.74, 6.93, 11.56], [-2.27, 6.1, 13.77], [-0.76, 6.9, 16.13], [-0.73, 5.29, 18.46], [-2.14, 6.1, 20.77], [-0.72, 6.92, 23.09], [-0.71, 5.3, 25.4], [0.71, 7.75, 2.33], [0.72, 9.39, 4.64], [-0.69, 8.57, 6.96], [0.73, 7.76, 9.27], [0.72, 9.38, 11.56], [-0.74, 8.54, 13.85], [0.65, 9.35, 16.17], [0.68, 7.73, 18.46], [-0.73, 8.55, 20.77], [0.69, 9.37, 23.09], [0.7, 7.74, 25.4], [0.72, 2.86, 2.33], [0.72, 4.49, 4.64], [-0.67, 3.68, 6.96], [0.75, 2.86, 9.28], [0.76, 4.48, 11.57], [-0.7, 3.66, 13.86], [0.71, 4.46, 16.16], [0.69, 2.84, 18.46], [-0.72, 3.66, 20.77], [0.69, 4.47, 23.09], [0.7, 2.85, 25.4], [2.13, 5.3, 2.33], [2.14, 6.94, 4.64], [0.73, 6.13, 6.95], [2.14, 5.32, 9.26], [2.15, 6.99, 11.57], [0.69, 6.11, 13.86], [2.09, 6.94, 16.16], [2.1, 5.29, 18.46], [0.69, 6.1, 20.78], [2.11, 6.92, 23.09], [2.11, 5.3, 25.4], [3.54, 7.75, 2.33], [3.55, 9.39, 4.64], [2.14, 8.58, 6.96], [3.56, 7.78, 9.28], [3.62, 9.52, 11.67], [2.14, 8.62, 13.86], [3.5, 9.4, 16.12], [3.51, 7.74, 18.46], [2.1, 8.55, 20.77], [3.52, 9.37, 23.09], [3.52, 7.74, 25.4], [2.13, 0.41, 2.34], [2.14, 2.05, 4.64], [0.74, 1.23, 6.96], [2.16, 0.43, 9.31], [2.29, 2.04, 11.67], [0.77, 1.2, 13.87], [2.12, 2.0, 16.12], [2.1, 0.39, 18.44], [0.69, 1.21, 20.77], [2.11, 2.03, 23.09], [2.11, 0.4, 25.4], [3.54, 2.86, 2.33], [3.55, 4.49, 4.64], [2.15, 3.68, 6.97], [3.58, 2.86, 9.32], [3.56, 4.52, 11.54], [2.15, 3.62, 13.88], [3.52, 4.49, 16.15], [3.52, 2.83, 18.43], [2.11, 3.66, 20.77], [3.52, 4.48, 23.09], [3.52, 2.85, 25.4], [4.95, 5.3, 2.33], [4.96, 6.94, 4.64], [3.56, 6.14, 6.96], [4.97, 5.31, 9.27], [4.97, 6.97, 11.57], [3.53, 6.12, 13.86], [4.92, 6.94, 16.16], [4.93, 5.28, 18.46], [3.52, 6.1, 20.77], [4.93, 6.92, 23.09], [4.93, 5.3, 25.4], [6.36, 2.86, 2.33], [6.37, 4.49, 4.64], [4.96, 3.68, 6.96], [6.36, 2.85, 9.28], [6.34, 4.45, 11.56], [4.86, 3.54, 13.76], [6.3, 4.45, 16.13], [6.33, 2.84, 18.45], [4.92, 3.66, 20.77], [6.34, 4.47, 23.09], [6.34, 2.85, 25.4], [7.78, 5.3, 2.33], [7.79, 6.94, 4.64], [6.38, 6.13, 6.95], [7.79, 5.31, 9.27], [7.83, 6.92, 11.57], [6.35, 6.1, 13.86], [7.76, 6.9, 16.16], [7.74, 5.28, 18.46], [6.34, 6.1, 20.78], [7.76, 6.92, 23.09], [7.76, 5.29, 25.4], [-5.04, 6.06, 13.99]], "top_of_the_easiest_route_A": [[-4.94, 6.12, 0.0], [-3.53, 3.67, 0.0], [-2.12, 6.12, 0.0], [-0.71, 8.56, 0.0], [-0.71, 3.67, 0.0], [0.71, 6.12, 0.0], [2.12, 8.56, 0.0], [0.71, 1.22, 0.0], [2.12, 3.67, 0.0], [3.53, 6.12, 0.0], [4.94, 3.67, 0.0], [6.36, 6.12, 0.0], [-3.54, 5.29, 2.32], [-3.54, 6.92, 4.63], [-4.95, 6.09, 6.97], [-3.52, 5.3, 9.48], [-4.83, 6.15, 13.71], [-3.48, 6.97, 16.17], [-3.49, 5.32, 18.46], [-4.91, 6.13, 20.78], [-3.51, 6.94, 23.09], [-3.52, 5.31, 25.4], [-2.13, 2.85, 2.33], [-2.13, 4.48, 4.63], [-3.56, 3.68, 6.97], [-2.15, 2.85, 9.27], [-3.44, 3.75, 13.71], [-2.06, 4.5, 16.17], [-2.07, 2.88, 18.48], [-3.5, 3.69, 20.78], [-2.1, 4.5, 23.09], [-2.1, 2.86, 25.4], [-0.72, 5.29, 2.33], [-0.72, 6.92, 4.64], [-2.16, 6.09, 6.99], [-0.76, 5.26, 9.29], [-0.94, 6.8, 11.58], [-2.04, 6.16, 13.96], [-0.64, 6.97, 16.2], [-0.66, 5.32, 18.47], [-2.09, 6.13, 20.78], [-0.69, 6.94, 23.1], [-0.69, 5.31, 25.4], [0.69, 7.74, 2.33], [0.69, 9.37, 4.63], [-0.75, 8.54, 6.96], [0.64, 7.71, 9.27], [0.62, 9.34, 11.54], [-0.68, 8.59, 13.86], [0.76, 9.41, 16.18], [0.76, 7.78, 18.48], [-0.67, 8.58, 20.79], [0.73, 9.39, 23.1], [0.72, 7.75, 25.4], [0.69, 2.85, 2.33], [0.69, 4.48, 4.63], [-0.73, 3.66, 6.94], [0.66, 2.84, 9.24], [0.66, 4.46, 11.54], [-0.66, 3.69, 13.83], [0.76, 4.51, 16.17], [0.76, 2.88, 18.47], [-0.67, 3.69, 20.79], [0.73, 4.5, 23.1], [0.72, 2.86, 25.4], [2.1, 5.29, 2.33], [2.1, 6.92, 4.63], [0.67, 6.09, 6.96], [2.09, 5.28, 9.24], [2.05, 6.87, 11.54], [0.74, 6.13, 13.86], [2.17, 6.96, 16.18], [2.16, 5.32, 18.47], [0.74, 6.14, 20.79], [2.14, 6.94, 23.1], [2.13, 5.31, 25.4], [3.52, 7.74, 2.33], [3.52, 9.37, 4.64], [2.08, 8.54, 6.94], [3.49, 7.73, 9.23], [3.37, 9.28, 11.51], [2.12, 8.56, 13.87], [3.6, 9.42, 16.09], [3.58, 7.78, 18.46], [2.16, 8.58, 20.79], [3.55, 9.39, 23.1], [3.54, 7.75, 25.4], [2.11, 0.4, 2.33], [2.11, 2.03, 4.64], [0.68, 1.21, 6.93], [2.08, 0.38, 9.23], [2.12, 2.02, 11.5], [0.76, 1.23, 13.84], [2.19, 2.06, 16.15], [2.17, 0.43, 18.46], [0.74, 1.24, 20.78], [2.14, 2.05, 23.09], [2.13, 0.42, 25.4], [3.52, 2.84, 2.33], [3.52, 4.47, 4.63], [2.1, 3.64, 6.95], [3.51, 2.83, 9.27], [3.53, 4.45, 11.54], [2.18, 3.67, 13.84], [3.58, 4.52, 16.16], [3.58, 2.88, 18.48], [2.15, 3.69, 20.78], [3.55, 4.5, 23.1], [3.54, 2.86, 25.4], [4.93, 5.29, 2.33], [4.93, 6.93, 4.64], [3.5, 6.1, 6.93], [4.91, 5.27, 9.24], [4.93, 6.94, 11.5], [3.57, 6.16, 13.84], [5.0, 6.98, 16.15], [4.99, 5.33, 18.47], [3.56, 6.14, 20.78], [4.96, 6.94, 23.09], [4.96, 5.31, 25.4], [6.34, 2.85, 2.33], [6.34, 4.47, 4.63], [4.92, 3.65, 6.94], [6.29, 2.82, 9.29], [6.31, 4.46, 11.54], [4.98, 3.7, 13.83], [6.4, 4.52, 16.17], [6.4, 2.88, 18.47], [4.98, 3.69, 20.79], [6.38, 4.5, 23.1], [6.37, 2.86, 25.4], [7.76, 5.29, 2.33], [7.75, 6.92, 4.63], [6.32, 6.12, 6.95], [7.74, 5.28, 9.24], [7.74, 6.95, 11.54], [6.39, 6.17, 13.85], [7.82, 6.96, 16.16], [7.81, 5.33, 18.47], [6.39, 6.13, 20.78], [7.79, 6.94, 23.1], [7.78, 5.31, 25.4], [-3.13, 5.52, 11.99]]}, "run_times": ["search for forms and paths on the learned potential PET-MAD, 17 runs (107 to 145 atoms): 2 to 1,247 s each on 8 vCPUs (AMD EPYC, Intel Xeon).", "search for forms and paths on the learned potential PET-MAD, 3 runs (143 to 145 atoms): 49 to 3,306 s each on 16 vCPUs (AMD EPYC, Intel Xeon).", "r²SCAN relaxations of forms, paths and saddles in the DFT code, 21 runs (107 to 145 atoms): 96 to 1,334 s each on 8 vCPUs (AMD EPYC).", "r²SCAN single point, with a search for lower electronic states, in the DFT code, 12 runs (107 to 145 atoms): 16 to 24 s each on one H200.", "r²SCAN single point, with a search for lower electronic states, in the DFT code, 5 runs (108 to 145 atoms): 22 to 29 s each on one H100.", "PBEsol stresses of the perfect crystal, for its lattice, in the DFT code (1 atoms): 4 s on 16 vCPUs (AMD EPYC).", "PBEsol single point, with a search for lower electronic states, in the DFT code, 9 runs (107 to 145 atoms): 12 to 20 s each on one H200.", "RPBE stresses of the perfect crystal, for its lattice, in the DFT code (1 atoms): 4 s on 16 vCPUs (AMD EPYC).", "RPBE single point, with a search for lower electronic states, in the DFT code, 9 runs (107 to 145 atoms): 12 to 20 s each on one H200.", "r²SCAN relaxations of forms, paths and saddles in the DFT code, 2 runs (143 atoms): 13 to 20 s each on one H100.", "force constants on the learned potential PET-MAD, from which DFT's optimiser starts (143 atoms): 54 s on 8 vCPUs (Intel Xeon).", "PBEsol single point, with a search for lower electronic states, in the DFT code, 4 runs (107 to 145 atoms): 13 to 23 s each on one H100.", "RPBE single point, with a search for lower electronic states, in the DFT code, 4 runs (107 to 143 atoms): 14 to 18 s each on one H100.", "r²SCAN single point, with a search for lower electronic states, in the DFT code (144 atoms): 128 s on 16 vCPUs (AMD EPYC).", "PBEsol single point, with a search for lower electronic states, in the DFT code (144 atoms): 58 s on 16 vCPUs (AMD EPYC).", "RPBE single point, with a search for lower electronic states, in the DFT code (144 atoms): 64 s on 16 vCPUs (AMD EPYC).", "r²SCAN single point, with a search for lower electronic states, in the DFT code (108 atoms): 136 s on 8 vCPUs (AMD EPYC).", "PBEsol single point, with a search for lower electronic states, in the DFT code (108 atoms): 45 s on 8 vCPUs (AMD EPYC).", "RPBE single point, with a search for lower electronic states, in the DFT code (108 atoms): 45 s on 8 vCPUs (AMD EPYC)."]}